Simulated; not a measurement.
{"reaction": "Al(CH3CH(CH3)O)(CH3)2 + B(OH)(OSiH3)2 → Al(OB(OSiH3)2)(CH3)2 + CH3CH(CH3)OH", "site": "B(OH)(OSiH3)2 stands for boron's hydroxyl. The surface is silica.", "what": "Exchange. It breaks Al–O and H–O, and makes Al–O and H–O.", "abbreviations": {"CH3CH(CH3)O": "isopropoxide"}, "about": "In area-selective deposition, unwanted growth often starts at a few sites or flaws of the surface that should stay bare. This is one first reaction at such a site, of a precursor, a fragment of one, an inhibitor, a co-reactant or a by-product. The second reactant is a small molecule that stands for one site of a surface, and its other groups only cap the bonds that would go on into the solid. It's free in the gas, so it lacks the solid's stiffness, crowding and neighbouring sites, and a cap that bends round and binds can set a value or a trend. Each molecule is taken as a monomer, though some dimerise, as many of Al's do. The entropies and rates are those of two free molecules, so they don't give a chance of sticking to a surface. The reaction was listed by rule, so the same pair may react faster in another way, and its molecules may never have been made. A complex may be held by a cap, and needn't be the lowest. Formulas show which atoms were joined at the start, and no multiple bonds.", "method": {"program": "PySCF 2.15.1, in Gaussian basis sets with density fitting. Elements beyond Kr have scalar-relativistic core potentials, and lighter ones no relativity.", "search": "The learned potential OrbMol-v2 searched each molecule's shapes, conformers and spins. It sought the path from random guesses with the bonds half made, and by drawing the free molecules together, and followed each saddle down on both sides. Isomers of one complex are taken to interconvert freely.", "structures": "The lowest few forms of each molecule and the lowest path's saddles were relaxed in ωB97X-D3(BJ), in def2-TZVP with def2-SVP on C and H. So were that path's intermediates, and the reactants' complex and the deepest one where the potential binds them by over 34 kJ/mol, in one whole spin. That functional also gave the harmonic vibrations (by finite differences), the dipoles, the Mayer bond orders and the Hirshfeld charges, whose free atoms are spherical, spin-restricted Hartree–Fock ones.", "energies": "Single points on those structures in def2-TZVPD, with no counterpoise correction. ωB97M-V is the main method, and each molecule has the spin that is lowest in it. Open shells are unrestricted, and so is a singlet saddle, pair's complex or molecule with a partly filled d shell, where ωB97X-D3(BJ) finds that lower. Those states were tested for stability only in that functional, from which the others start. The d⁰ molecules of Cr, Ru and Os were tested too, unless a doubt says otherwise, but are taken as open shells only where all four functionals prefer that by 8 kJ/mol or more, since exact exchange favours it. Other singlet molecules are restricted and untested. r²SCAN has no exact exchange, and usually puts barriers too low. Spin–orbit coupling is left out, but for the levels of free O, OH and halogen atoms, which are from separate first-order PBE0 runs in our DFT code.", "CCSD(T)": "On restricted Hartree–Fock orbitals with a frozen core, in def2-TZVPP, plus MP2's change on going to def2-QZVPP. It isn't extrapolated to a complete basis. Transition metals' outer s and p shells, and the d shells of Ga to Br and In to I, are correlated in these valence bases with no counterpoise correction, which overbinds their saddles and complexes (by up to 26 kJ/mol, or 39%, in a few tests in MP2).", "thermal_terms": "Ideal gases at 1 bar, of rigid rotors with unscaled harmonic vibrations, each in one conformer. The entropy of modes under about 100 cm⁻¹ is damped by Grimme's formula. All the methods share these terms.", "rates": "Transition-state theory from the free reactants over each saddle, with Eckart's tunnelling. That is in series with their meeting, as hard spheres 5 Å across, and with the products' parting, by detailed balance with such a meeting (or for a single product, with its falling apart at kT/h). They're forward rates, in the limit of high pressure, with any complex in a steady state. An error of 10 kJ/mol changes one eightfold at 300 °C. The shared entropies' error can be tenfold too, and isn't in the spread."}, "known_errors": ["Against measurements on small molecules, ωB97M-V missed three of our five marks. Its reaction enthalpies are off by 7 kJ/mol on average (8%) in 27 cases with no transition metal, which passed, and by 20 (24%) in 14 with one, which missed. Its 16 rates of abstraction are off threefold on average, which passed. Its 12 other rates are off twentyfold, and their changes between like cases by 106%, which missed. The worst are its only two of transition metals: Ti(NMe2)4 with NH3 is ten million times too slow, for no known reason, and Fe(CO)4 with H2, which changes spin, 20,000 times too fast. Its 20 activation energies are off by 7 kJ/mol (42%), which missed. In that order CCSD(T), which lacks that Ti case, is off by 6%, 16%, elevenfold, eightfold and 21%. Four more cases have no calculated rate. Nearly all the rates are of silanes and germanes, and none is of Mo, W, Ru, Rh or Ir, nor of an exchange between centres, a silylation, an addition to an oxo or a transfer of O.", "In 47 random cases with a rate, most of them small, a separate search from other random starts gave one over ten times higher in 1 (2%), by 300,000 times, and over ten times lower in 2.", "DFT refines only the potential's lowest saddle for a stage, unless that fails. ", "No site's model was checked against a measurement on a surface. So a small difference between two sites may be chance."], "molecules": {"Al(CH3CH(CH3)O)(CH3)2": {"spin": "singlet", "reacting_bonds": ["Al–O 1.70 Å, order 1.14"], "charges_e": ["Al +0.61"], "dipole_D": 0.99, "symmetry_number": 1}, "B(OH)(OSiH3)2": {"spin": "singlet", "reacting_bonds": ["H–O 0.96 Å, order 0.91"], "dipole_D": 0.68, "symmetry_number": 1}, "Al(OB(OSiH3)2)(CH3)2": {"search": "This form is from a further search, which drew its ligands' loose donor atoms to the metal. It's 14 kJ/mol under the first search's in ωB97M-V, from which the path was sought.", "spin": "singlet", "reacting_bonds": ["Al–O 1.82 Å, order 0.82"], "charges_e": ["Al +0.56"], "dipole_D": 2.26, "symmetry_number": 1}, "CH3CH(CH3)OH": {"spin": "singlet", "reacting_bonds": ["H–O 0.96 Å, order 0.98"], "dipole_D": 1.7, "symmetry_number": 1}}, "reaction_enthalpy_at_298_K_kJ_mol": {"ωB97M-V": -28.3, "PW6B95-D3(BJ)": -31.7, "PBE0-D3(BJ)": -29.0, "r²SCAN-D4": -28.8, "CCSD(T)": -30.0, "range": "3.4 kJ/mol, 12% of their mean size", "signs": "agree"}, "of_which_zero_point_kJ_mol": -0.1, "reaction_entropy_at_298_K_J_mol_K": -22.3, "ωB97M-V_reaction_free_energy_at_1_bar_kJ_mol": {"100 °C": -20.2, "200 °C": -18.4, "300 °C": -16.7, "400 °C": -15.0}, "paths": [{"whole_spin": "singlet", "tries": 88, "path": "The lowest found. A lower one may exist.", "stages": [{"no_barrier": "On the potential the free reactants can fall together into the products' complex with no barrier. ωB97X-D3(BJ) single points at 21 places on that approach, from +4 to -148 kJ/mol over those molecules in their lowest spins, show none over 4 kJ/mol, though one between two of them wouldn't show, and that functional and basis tend to bind more than ωB97M-V does."}], "lowest_complexes_found": [{"what": "the products' complex", "enthalpy_over_the_free_reactants_at_298_K_kJ_mol": {"ωB97M-V": -137.0, "PW6B95-D3(BJ)": -134.4, "PBE0-D3(BJ)": -136.4, "r²SCAN-D4": -139.5, "range": "5.1 kJ/mol, 4% of their mean size", "signs": "agree"}, "entropy_at_298_K_J_mol_K": -210.6, "parting": ["Al–O 1.95 Å, order 0.52", "H–O 2.52 Å, order 0.00"], "forming": ["Al–O 1.77 Å, order 0.89", "H–O 0.99 Å, order 0.88"], "charge_on_the_first_reactants_atoms_e": 0.13}, {"what": "the reactants' complex", "enthalpy_over_the_free_reactants_at_298_K_kJ_mol": {"ωB97M-V": -124.0, "PW6B95-D3(BJ)": -120.8, "PBE0-D3(BJ)": -122.7, "r²SCAN-D4": -122.2, "range": "3.2 kJ/mol, 3% of their mean size", "signs": "agree"}, "entropy_at_298_K_J_mol_K": -219.4, "parting": ["Al–O 1.86 Å, order 0.61", "H–O 0.96 Å, order 0.90"], "forming": ["Al–O 1.89 Å, order 0.62", "H–O 3.03 Å, order 0.00"], "other_bonds_between_the_two": ["O–B 1.53 Å, order 0.72"], "charge_on_the_first_reactants_atoms_e": 0.16}]}], "rates": {"no_saddle": "The methods enter only by the reaction's free energy, so their agreement says nothing of the rate's error.", "°C": [100, 200, 300, 400], "log10_rate_constant_cm3_per_molecule_and_s": {"hard spheres": [-9.5, -9.5, -9.5, -9.4]}, "ωB97M-V_log10_chance_per_collision": [0.0, 0.0, 0.0, 0.0], "ωB97M-V_limited_at_300_°C_by": "the reactants' meeting, so this is only a ceiling, and the need to line up can make the real rate far lower"}, "doubts": ["Some of these results are doubtful; see the notes after them."], "notes_on_the_results": {"doubts": ["In the product the new group has bent back and binds the metal again (Al–O 2.02 Å, order 0.40), which lowers its enthalpy and entropy. A surface may not allow that, unless it's by a neighbouring group of the site itself."]}, "run_times": ["search over shapes, conformers and spins, with the learned potential OrbMol-v2, 4 runs (12 to 21 atoms): 19 to 137 s each on 4 vCPUs (AMD EPYC).", "ωB97X-D3(BJ) relaxations and vibrations, and single points in four functionals, in PySCF, 2 runs (13 to 20 atoms): 347 to 726 s each on 8 vCPUs (AMD EPYC).", "ωB97X-D3(BJ) relaxations and vibrations, and single points in four functionals, in PySCF, 2 runs (21 atoms): 1,106 to 1,442 s each on 16 vCPUs (AMD EPYC).", "ωB97X-D3(BJ) relaxations and vibrations, and single points in four functionals, in PySCF (12 atoms): 201 s on 4 vCPUs (AMD EPYC).", "search for a reaction's path, with the learned potential OrbMol-v2 (33 atoms): 906 s on 16 vCPUs (AMD EPYC).", "ωB97X-D3(BJ) single points along a path, in PySCF (33 atoms): 769 s on 32 vCPUs (AMD EPYC).", "ωB97X-D3(BJ) relaxation of a complex, its vibrations, and single points in four functionals, in PySCF, 2 runs (33 atoms): 2,400 to 3,267 s each on 32 vCPUs (AMD EPYC).", "CCSD(T) in a triple-zeta basis, and MP2 in that and a quadruple-zeta one, in PySCF, 2 runs (13 to 20 atoms): 1,434 to 2,099 s each on 16 vCPUs (AMD EPYC, Intel Xeon).", "search for forms with a further donor on the metal, with the learned potential OrbMol-v2 (21 atoms): 47 s on 8 vCPUs (AMD EPYC).", "CCSD(T) in a triple-zeta basis, and MP2 in that and a quadruple-zeta one, in PySCF (21 atoms): 5,880 s on 32 vCPUs (AMD EPYC).", "CCSD(T) in a triple-zeta basis, and MP2 in that and a quadruple-zeta one, in PySCF (12 atoms): 253 s on 8 vCPUs (Intel Xeon)."]}